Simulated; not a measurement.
{"series": "Paramagnetic defects on a site of Si in 3C-SiC, at the charge -1", "what_changes": "what is there (a small v is a vacancy)", "about": "These values are gathered from the members' own records, and the series may have further members that aren't given here. A pair of members is compared in the methods that have both. The methods disagree on it if two put it in opposite orders, each by more than any stated margin, and it's otherwise too close to tell if one is within that margin. Signs are counted likewise. A percentage is null where the mean size is within the margin. Agreement between methods doesn't show that they're right.", "quantities": [{"quantity": "the principal hyperfine coupling of ¹³C, for the shell and along the axis where it's largest in HSE06, in MHz", "methods_and_checks": ["These are calculated by DFT in VASP, in HSE06, a dielectric-dependent PBE0, r²SCAN and PBEsol, all at HSE06's static structure, with no spin–orbit coupling. Even in the hybrids, a small isotropic part can be off by tens of per cent or more for that reason, as each record's tests on radicals show. Each cell has one k-point. For the same spin density a coupling goes as 1/S. Against measured couplings, HSE06's median error in size was 7% for nuclei other than transition-metal guests' own, which passed our check, and 39% for those, which missed it: d³ and d⁵ ions were too small, and the d⁷ and d⁸ ions of Co, Ni and Cu too large."], "members": [{"member": "Ag_Si, S = 1", "note": "another state is close; its own record has a further note", "HSE06": 57.5, "DD-PBE0": 52.3, "r²SCAN": 65.5}, {"member": "Au_Si, S = 1", "note": "another state is close; its own record has a further note", "HSE06": 48.0, "DD-PBE0": 43.7, "r²SCAN": 56.3}, {"member": "Be_Si, S = 1/2", "note": "its own record has a further note", "HSE06": 183.0, "DD-PBE0": 169.0, "r²SCAN": 219.0}, {"member": "Co_Si, S = 2", "note": "another state is close; its own record has a further note", "HSE06": 16.9, "DD-PBE0": 15.9, "r²SCAN": 18.9}, {"member": "Cu_Si, S = 1", "note": "another state is close; its own record has a further note; the PAW file's error in its metal's a is large", "HSE06": 62.4, "DD-PBE0": 56.7, "r²SCAN": 63.8}, {"member": "Fe_Si, S = 5/2", "note": "its own record has a further note", "HSE06": 8.95, "DD-PBE0": 8.49, "r²SCAN": 11.0}, {"member": "Mg_Si, S = 1/2", "note": "its own record has a further note", "HSE06": 157.0, "DD-PBE0": 142.0, "r²SCAN": 188.0}, {"member": "Mn_Si, S = 2", "note": "its own record has a further note", "HSE06": -12.8, "DD-PBE0": -11.5, "r²SCAN": -10.3}, {"member": "Ni_Si, S = 3/2", "note": "its own record has a further note; the PAW file's error in its metal's a is large", "HSE06": 28.4, "DD-PBE0": 27.1, "r²SCAN": 30.9}, {"member": "Pt_Si, S = 3/2", "note": "its own record has a further note; the PAW file's error in its metal's a is large", "HSE06": 20.6, "DD-PBE0": 18.4, "r²SCAN": 24.6}, {"member": "Rh_Si, S = 1", "note": "another state is close; its own record has a further note", "HSE06": 15.0, "DD-PBE0": 15.1, "r²SCAN": 15.5}, {"member": "V_Si, S = 1", "note": "its own record has a further note", "HSE06": -14.0, "DD-PBE0": -13.4, "r²SCAN": -11.9}, {"member": "Zn_Si, S = 1/2", "note": "its own record has a further note", "HSE06": 151.0, "DD-PBE0": 137.0, "r²SCAN": 178.0, "PBEsol": 106.0}, {"member": "v_Si, S = 3/2", "note": "its own record has a further note", "HSE06": 81.3, "DD-PBE0": 77.3, "r²SCAN": 94.7, "PBEsol": 68.6}]}, {"quantity": "the principal hyperfine coupling of ²⁹Si, for the shell and along the axis where it's largest in HSE06, in MHz", "methods_and_checks": ["These are calculated by DFT in VASP, in HSE06, a dielectric-dependent PBE0, r²SCAN and PBEsol, all at HSE06's static structure, with no spin–orbit coupling. Even in the hybrids, a small isotropic part can be off by tens of per cent or more for that reason, as each record's tests on radicals show. Each cell has one k-point. For the same spin density a coupling goes as 1/S. Against measured couplings, HSE06's median error in size was 7% for nuclei other than transition-metal guests' own, which passed our check, and 39% for those, which missed it: d³ and d⁵ ions were too small, and the d⁷ and d⁸ ions of Co, Ni and Cu too large."], "members": [{"member": "Ag_Si, S = 1", "note": "another state is close; its own record has a further note", "HSE06": 10.4, "DD-PBE0": 9.25, "r²SCAN": 9.9, "PBEsol": 6.79}, {"member": "Au_Si, S = 1", "note": "another state is close; its own record has a further note", "HSE06": 8.96, "DD-PBE0": 7.91, "r²SCAN": 8.66, "PBEsol": 5.54}, {"member": "Be_Si, S = 1/2", "note": "its own record has a further note", "HSE06": 28.0, "DD-PBE0": 24.9, "r²SCAN": 26.6, "PBEsol": 17.9}, {"member": "Co_Si, S = 2", "note": "another state is close; its own record has a further note", "HSE06": -6.05, "DD-PBE0": -6.7, "r²SCAN": -6.88}, {"member": "Cu_Si, S = 1", "note": "another state is close; its own record has a further note; the PAW file's error in its metal's a is large", "HSE06": 9.97, "DD-PBE0": 8.88, "r²SCAN": 9.6, "PBEsol": 6.65}, {"member": "Fe_Si, S = 5/2", "note": "its own record has a further note", "HSE06": -5.16, "DD-PBE0": -5.56, "r²SCAN": -5.63, "PBEsol": -6.25}, {"member": "Mg_Si, S = 1/2", "note": "its own record has a further note", "HSE06": 28.7, "DD-PBE0": 25.3, "r²SCAN": 26.3, "PBEsol": 17.4}, {"member": "Mn_Si, S = 2", "note": "its own record has a further note", "HSE06": -9.05, "DD-PBE0": -9.02, "r²SCAN": -9.36, "PBEsol": -8.27}, {"member": "Ni_Si, S = 3/2", "note": "its own record has a further note; the PAW file's error in its metal's a is large", "HSE06": -0.94, "DD-PBE0": -1.35, "r²SCAN": -0.86, "PBEsol": -1.65}, {"member": "Pt_Si, S = 3/2", "note": "its own record has a further note; the PAW file's error in its metal's a is large", "HSE06": -1.08, "DD-PBE0": -1.11, "r²SCAN": -1.42, "PBEsol": -1.08}, {"member": "Rh_Si, S = 1", "note": "another state is close; its own record has a further note", "HSE06": -2.88, "DD-PBE0": -2.03, "r²SCAN": -1.95, "PBEsol": -0.57}, {"member": "V_Si, S = 1", "note": "its own record has a further note", "HSE06": -16.8, "DD-PBE0": -18.0, "r²SCAN": -18.6, "PBEsol": -10.8}, {"member": "Zn_Si, S = 1/2", "note": "its own record has a further note", "HSE06": 26.6, "DD-PBE0": 23.4, "r²SCAN": 24.3, "PBEsol": 16.2}, {"member": "v_Si, S = 3/2", "note": "its own record has a further note", "HSE06": 9.06, "DD-PBE0": 8.21, "r²SCAN": 8.84, "PBEsol": 6.66}]}]}